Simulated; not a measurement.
{"formula": "Ba2YSbO6", "space_group": "Fm-3m", "property": "Bader charges", "method": {"name": "r²SCAN, with Bader's analysis of the density", "program": "our DFT code", "known_error": "In our tests on over 100 crystals, our DFT code's and VASP's mean charges of an element differed by 0.01 e in the median, and by about 0.3 e at most, in perchlorates, where our DFT code's match a calculation with all the electrons."}, "notes": ["A Bader charge is not an oxidation state: in a salt it's usually smaller, and in an alloy it also counts how the atoms share the space.", "Our own script averages the atoms' charges, and gives any maximum of the density on a bond between two like atoms of a non-metal or metalloid to those atoms.", "The values leave out spin–orbit coupling.", "The remaining notes are on the crystal's structure and ground state.", "The gap in r²SCAN is typically 20 to 30% too narrow, by our tests."], "structure": {"cell": {"a": 8.434}, "sites": [["Ba", "8c", 0.25, 0.25, 0.25], ["Y", "4a", 0, 0, 0], ["Sb", "4b", 0.5, 0.5, 0.5], ["O", "24e", 0.2639, 0, 0]], "relaxed_in": "r²SCAN", "starting_structure": "a guess, made by putting other elements into a known structure and scaling its cell"}, "values": {"mean_charges_e": {"Ba": 1.58, "Y": 2.22, "Sb": 3.05, "O": -1.41}, "mean_basin_volumes_Å3": {"Ba": 22.8, "Y": 11.8, "Sb": 8.7, "O": 14.0}}, "ground_state": {"method": "r²SCAN", "program": "our DFT code", "energy_above_hull_meV_per_atom": 0, "magnetic_order": "none"}, "notes_on_the_results": {"notes": ["The remaining notes are on the crystal's structure and ground state.", "The crystal's relaxation began in space group R-3 with 10 atoms in the primitive cell, and ended within 0.03 Å of the higher symmetry of space group Fm-3m."]}, "run_times": {"this_property": ["Our DFT code, r²SCAN single point with Bader charges (10 atoms, 320 k-points): 22 s on 4 vCPUs (Intel Xeon)."]}}